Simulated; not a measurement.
{"formula": "Nb10Ga3Sn3", "space_group": "Fmm2", "property": "Bader charges", "method": {"name": "r²SCAN, with Bader's analysis of the density", "program": "our DFT code", "known_error": "In our tests on over 100 crystals, our DFT code's and VASP's mean charges of an element differed by 0.01 e in the median, and by about 0.3 e at most, in perchlorates, where our DFT code's match a calculation with all the electrons."}, "notes": ["Sites are numbered by element in the order of the structure's list, and are given only where an element's atoms differ by 0.05 e or more.", "A Bader charge is not an oxidation state: in a salt it's usually smaller, and in an alloy it also counts how the atoms share the space.", "Our own script averages the atoms' charges, and gives any maximum of the density on a bond between two like atoms of a non-metal or metalloid to those atoms.", "Electrons between the atoms, as in an electride, count as an atom's unless the density has a maximum there.", "The values leave out spin–orbit coupling."], "structure": {"cell": {"a": 5.128, "b": 15.018, "c": 14.945}, "sites": [["Nb", "8c", 0, 0.1032, 0], ["Nb", "8c", 0, 0.1046, 0.3595], ["Nb", "8c", 0, 0.1709, 0.5718], ["Nb", "8c", 0, 0.1774, 0.785], ["Nb", "8d", 0.2471, 0, 0.6718], ["Ga", "4a", 0, 0, 0.5093], ["Ga", "8b", 0.25, 0.25, 0.43], ["Sn", "4a", 0, 0, 0.8432], ["Sn", "8c", 0, 0.169, 0.1781]], "relaxed_in": "r²SCAN", "starting_structure": "a guess, made by putting other elements into another crystal's structure, and relaxing or resizing it with learned potentials"}, "values": {"mean_charges_e": {"Nb": 0.58, "Ga": -0.91, "Sn": -1.01}, "charges_of_unlike_sites_e": {"Nb1": 0.62, "Nb2": 0.63, "Nb3": 0.59, "Nb4": 0.61, "Nb5": 0.44, "Sn1": -1.05, "Sn2": -0.99}, "mean_basin_volumes_Å3": {"Nb": 16.9, "Ga": 17.0, "Sn": 22.7}}, "ground_state": {"method": "r²SCAN", "program": "our DFT code", "energy_above_hull_meV_per_atom": 7, "magnetic_order": "none"}, "run_times": {"this_property": ["Our DFT code, r²SCAN single point with Bader charges (16 atoms, 320 k-points): 36 s on 16 vCPUs (AMD EPYC)."]}}